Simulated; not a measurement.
{"material": "amorphous Ge₃₉Se₃₀.₅Te₃₀.₅", "family": "chalcogenide glasses", "design": {"Ge": 39, "As": 0, "Sb": 0, "Si": 0, "Ga": 0, "chalcogens": {"Te": 50, "Se": 50}}, "nominal_atomic_percent": {"Ge": 39, "Se": 30.5, "Te": 30.5}, "method": "One small cell of this glass, which a learned potential quenched from the melt. r²SCAN-D3 in the DFT code relaxed the atoms without spin, in a cell whose volume the potential had set, and HSE06 was run on the result. A gap lies between a cell's highest filled and lowest empty levels at Γ. The gap without tail states leaves about four orbitals per hundred atoms out of each band. The formation energy is from the elements' crystals, with no correction. The quench is many orders of magnitude faster than any real melt's, and the glass has no hydrogen or pores, so a deposited film may be denser or lighter. This composition may crystallise or unmix when it is really melted. In tests r²SCAN-D3 lowered the potential's resting cells by 20 to 75 meV/atom, so the potential's structures are approximate.", "check_against_measurements": "None of these values has been checked against measurements.", "atoms_in_the_cell": {"Ge": 32, "Se": 25, "Te": 25}, "shows_crystalline_order": false, "formation_energy_ev_per_atom": -0.059, "r2scan_gap_ev": 0.522, "r2scan_gap_without_tail_states_ev": 1.127, "hse06_gap_ev": 0.85, "hse06_gap_without_tail_states_ev": 1.522, "relaxation": {"converged": true, "steps": 9, "energy_change_ev": -2.019, "largest_force_left_ev_per_angstrom": 0.056}, "structure_from_the_learned_potential": {"cubic_cell_side_angstrom": 13.71, "positions_angstrom": {"Ge": [[1.198, 0.811, 1.034], [2.102, 7.509, 0.355], [9.012, 5.788, 6.517], [0.082, 9.955, 0.053], [12.752, 10.977, 10.146], [3.378, 4.594, 5.196], [10.099, 3.606, 0.159], [3.328, 0.152, 2.132], [3.91, 7.977, 10.367], [7.93, 3.091, 9.205], [10.115, 10.908, 4.24], [7.649, 8.265, 1.566], [13.362, 10.677, 6.382], [0.4, 4.584, 10.631], [1.936, 6.887, 9.142], [0.378, 11.335, 2.179], [4.955, 5.479, 7.329], [1.778, 3.822, 12.628], [10.016, 11.293, 7.859], [6.98, 4.048, 12.61], [6.864, 2.444, 5.598], [10.041, 6.581, 2.807], [8.585, 9.095, 12.114], [8.749, 0.522, 0.371], [3.08, 0.235, 11.341], [4.613, 9.968, 1.074], [9.885, 4.498, 9.989], [3.969, 1.378, 4.178], [6.791, 12.703, 3.11], [7.15, 8.213, 8.477], [1.162, 12.721, 8.604], [5.89, 11.732, 13.409]], "Se": [[3.177, 5.803, 12.85], [13.683, 6.936, 10.529], [11.381, 9.544, 8.789], [6.799, 6.546, 5.989], [5.773, 3.103, 7.739], [0.71, 3.153, 0.95], [7.707, 6.113, 2.564], [7.967, 2.961, 1.081], [8.238, 11.46, 13.207], [9.416, 5.323, 12.261], [1.852, 5.607, 3.591], [13.488, 7.619, 0.673], [11.926, 10.572, 12.339], [2.55, 0.866, 9.102], [5.635, 0.074, 1.125], [1.379, 10.65, 9.794], [6.479, 8.113, 13.214], [12.654, 13.238, 9.346], [1.501, 12.292, 6.295], [2.375, 9.582, 12.864], [7.43, 10.023, 10.175], [2.177, 4.499, 8.985], [9.816, 6.481, 8.687], [7.34, 2.023, 11.241], [13.236, 13.544, 2.459]], "Te": [[5.728, 13.513, 5.438], [11.384, 12.629, 6.012], [4.678, 9.639, 8.295], [9.449, 3.386, 5.579], [10.216, 8.77, 1.364], [13.022, 9.662, 3.878], [5.338, 3.596, 3.592], [9.211, 1.199, 7.903], [10.744, 7.241, 5.217], [3.316, 7.514, 2.683], [6.445, 9.981, 3.192], [9.307, 13.403, 2.97], [11.041, 1.377, 12.995], [12.114, 3.154, 9.744], [8.963, 12.801, 9.705], [0.858, 13.279, 12.505], [5.85, 6.16, 9.946], [2.133, 2.33, 5.683], [3.673, 8.526, 5.966], [11.55, 4.637, 2.041], [3.974, 2.406, 12.425], [4.897, 12.123, 11.048], [8.197, 10.367, 6.287], [2.96, 11.397, 2.923], [1.155, 7.776, 6.764]]}}, "structure_relaxed_by_dft": {"cubic_cell_side_angstrom": 13.71, "positions_angstrom": {"Ge": [[1.229, 0.79, 0.916], [2.05, 7.456, 0.319], [8.915, 5.945, 6.467], [0.152, 9.949, 13.689], [12.824, 10.938, 10.033], [3.339, 4.642, 5.18], [10.175, 3.653, 0.212], [3.253, 0.139, 2.207], [3.917, 8.015, 10.399], [8.025, 2.854, 9.282], [9.89, 11.076, 4.279], [7.679, 8.331, 1.545], [13.451, 10.582, 6.386], [0.255, 4.522, 10.488], [2.016, 6.784, 9.153], [0.367, 11.234, 2.13], [5.075, 5.413, 7.587], [1.597, 3.794, 12.569], [9.993, 11.405, 7.885], [7.032, 4.24, 12.613], [7.222, 2.078, 5.702], [10.109, 6.713, 2.872], [8.423, 9.314, 12.151], [8.591, 0.719, 0.387], [3.163, 0.312, 11.284], [4.486, 9.823, 1.067], [9.814, 4.487, 9.847], [3.857, 1.323, 4.291], [6.639, 12.715, 3.214], [7.073, 8.377, 8.551], [1.362, 12.588, 8.441], [5.752, 11.658, 13.498]], "Se": [[3.04, 5.751, 12.737], [13.66, 6.881, 10.424], [11.243, 9.589, 8.868], [6.655, 6.584, 6.053], [6.101, 3.066, 7.826], [0.74, 3.099, 1.029], [7.77, 6.272, 2.712], [8.033, 3.174, 1.121], [8.13, 11.422, 13.514], [9.463, 5.284, 12.155], [1.976, 5.346, 3.286], [13.405, 7.65, 0.558], [12.064, 10.692, 12.294], [2.849, 0.65, 8.917], [5.514, 0.068, 1.208], [1.423, 10.489, 9.667], [6.412, 8.12, 13.287], [12.87, 13.183, 9.233], [1.654, 12.153, 6.165], [2.375, 9.548, 12.815], [7.289, 10.226, 10.235], [2.138, 4.366, 9.024], [9.642, 6.562, 8.719], [7.348, 2.062, 11.374], [13.276, 13.46, 2.328]], "Te": [[5.23, 13.073, 5.405], [11.441, 12.547, 6.002], [4.57, 9.636, 8.27], [9.484, 3.619, 5.586], [10.208, 8.748, 1.237], [13.17, 9.592, 3.866], [5.501, 3.292, 3.832], [9.607, 1.244, 7.974], [10.733, 7.431, 5.302], [3.352, 7.445, 2.59], [6.391, 10.029, 3.219], [9.028, 13.683, 3.202], [11.064, 1.387, 13.217], [12.005, 3.068, 9.504], [9.374, 12.939, 9.888], [0.853, 13.418, 12.333], [5.961, 6.27, 10.071], [1.865, 2.347, 5.488], [3.661, 8.345, 5.955], [11.626, 4.734, 2.073], [3.89, 2.56, 12.309], [5.08, 12.296, 11.049], [8.073, 10.681, 6.336], [2.896, 11.348, 2.872], [1.175, 7.547, 6.745]]}}, "run_times": ["a learned potential's quench at 0.5 K/ps in LAMMPS, 4 melts to a run, 4 runs (400 atoms): 5,595 to 7,848 s each on 4 vCPUs (AMD EPYC).", "a learned potential's quench of 6 small cells in LAMMPS (79 atoms): 250 s on 4 vCPUs (AMD EPYC).", "r²SCAN-D3 relaxation, 6 runs (78 to 82 atoms): 123 to 411 s each on 16 vCPUs (AMD EPYC, Intel Xeon).", "r²SCAN-D3 single point, 6 runs (78 to 82 atoms): 11 to 21 s each on 16 vCPUs (AMD EPYC).", "HSE06 single point, 6 runs (78 to 82 atoms): 40 to 85 s each on 16 vCPUs (AMD EPYC, Intel Xeon)."]}